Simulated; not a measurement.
{"material": "Pnma Ni₂Si(001) on Cmc2₁ Mg₂PN₃(100)", "family": "metals on semiconductors and insulators", "design": {"substrate": "Mg2PN3", "film": "Ni2Si", "fit": 1}, "method": "One abrupt interface between two stoichiometric slabs in vacuum, at 0 K, with the film strained to the substrate. Indices are on the axes of each space group's standard setting. Each crystal was relaxed beforehand in r²SCAN+rVV10 in VASP. The learned potential PET-MAD ranked its faces and endings, and with D3 chose the arrangement, and but for magnetic metals and some other magnets set the film's thinning and inner displacements and each slab's far face, which DFT holds as they are. r²SCAN+rVV10 in our DFT code (PAW, 480 eV, dipole correction) relaxed up to 6 Å on each side of the interface, and the same atoms of each slab alone, for up to three pairs of endings. The values are those of the pair with the highest work of separation less the cost of its two cuts, which is the potential's less what the bare slabs gain in DFT. Band edges are those of the unstrained bulk crystals in HSE06, plus any spin–orbit shift from r²SCAN in VASP, lined up by the atoms' potentials in each slab's middle, and followed to the interface along any field there.", "check_against_measurements": {"summary": "The barriers were compared with published measurements on 249 pairs, whatever face was measured and with a pair's two barriers related by its measured gap, and were 0.45 eV off for electrons and 0.53 for holes (root mean square), with the largest misses on wide gaps. Their differences between two substrates under one metal beat predicting none, though for electrons only narrowly without the gaps of over 5 eV, but those between two metals on one substrate didn't: they were 0.44 eV off against 0.38, though 70% of those measured at 0.2 eV or more had the right sign. The works were compared with those of 62 pairs, mostly from liquid drops on ceramics or glass and then raised by 28% (the median by which the solid metals' calculated surface energies exceed their liquids' measured surface tensions), and were 0.76 J/m² too high on average, most of all on nitrides, SiC and diamond, and their differences were worse than predicting none (1.04 against 0.54 J/m²). The dipole is unchecked. Where two metals' barriers were calculated to differ by 0.65 eV or more, the measured difference was typically a third of that, so a ranking of metals is the calculation's, and may not hold in real contacts. The 25 electron barriers that were calculated at 0.6 eV or less, with 1.5 eV or more for holes, were 0.5 eV too low on average. About a fifth of the library was added after this comparison: most of its magnets, ordered alloys and semimetals, every crystal of over 24 atoms, and those with Pr, Nd or a noble gas. Eleven electron barriers with those metals, seven of them Cr's, were then 0.77 eV off, or 0.43 without Cr on BN, which was 2.2 eV too low. Three more were stopped unfinished.", "properties": {"electron barrier": {"bar": "missed, with an error in a change of substrate of 0.63 eV, against a bar of 0.40 and 1.31 for predicting no change", "least_change_taken_as_resolved": "0.65 eV"}, "hole barrier": {"bar": "missed, with an error in a change of substrate of 0.80 eV, against a bar of 0.40 and 1.71 for predicting no change", "least_change_taken_as_resolved": "0.8 eV"}}, "failed": {"a barrier's change between two metals on one substrate": "an error of 0.44 eV, against a bar of 0.40 and 0.38 for predicting no change", "work of separation": "an error in a change of 1.04 J/m², against a bar of 0.45 and 0.54 for predicting no change"}}, "known_limit": "Against measurements of liquid metals on crystals with a gap, this method's works of separation did worse than predicting no change. They are those of ideal, clean faces, and can be many times the measured ones, above all on diamond, SiC and nitrides.", "warnings": ["Nothing tests how far the two crystals would react in time, or whether this interface could be grown. Other faces, endings or oxygen contents can give very different values."], "caution": "Some of these results are doubtful; see the notes after them.", "substrate": {"formula": "Mg2PN3", "space_group": "Cmc2_1", "lattice_lengths_A": [9.699, 5.637, 4.687], "face": "(100)", "cells_in_the_ending": 1, "outer_planes_before_relaxing": "Mg₂N₂, P₂N₂ at 1.6 Å, Mg₂N₂ at 3.1 Å", "on_the_relaxed_bare_face": "each element's outermost atom lies at a depth of 0.0 Å for Mg, 0.1 Å for N and 1.5 Å for P", "hse06_gap_eV": 5.15, "r2scan_rvv10_gap_without_spin_orbit_coupling_eV": 4.32, "spin_orbit_coupling_included": false, "bare_ionisation_energy_eV": 4.44, "bare_electron_affinity_eV": -0.71}, "film": {"formula": "Ni2Si", "space_group": "Pnma", "lattice_lengths_A": [4.913, 3.698, 6.996], "face": "(001)", "cells_in_the_ending": 1, "outer_planes_before_relaxing": "Ni, Si at 0.6 Å, Ni at 1.0 Å, Ni at 1.9 Å", "on_the_relaxed_bare_face": "each element's outermost atom lies at a depth of 0.0 Å for Ni and 0.4 Å for Si", "note": "The lattice lengths are the unstrained crystal's, and the bare levels the strained film's.", "bare_work_function_eV": 4.68}, "fit": "3 cells of Ni₂Si(001) on 2 of Mg₂PN₃(100), with [100] along [001], in 52.8 Å² and 168 atoms; the film is strained by +1.6% and −4.6% in the plane and +1.4% along its normal", "values": {"electron_barrier_eV": 3.12, "hole_barrier_eV": 2.03, "work_of_separation_J_per_m2": 2.02, "shortest_distance_across_A": 1.86, "interface_dipole_eV": 2.26}, "standard_errors": {}, "definitions": {"electron_barrier_eV": "The substrate's conduction edge less the Fermi level.", "hole_barrier_eV": "The Fermi level less the substrate's valence edge.", "work_of_separation_J_per_m2": "The energy to part the interface into two relaxed slabs, with the film still strained.", "shortest_distance_across_A": "The shortest distance between an atom of the substrate and one of the film.", "interface_dipole_eV": "How far joining raises the film's levels against the substrate's, from where a common vacuum level puts them."}, "search": ["the learned potential PET-MAD, with D3's dispersion, relaxed 48 placings of 3 pairs of endings, and has a work of separation of 2.20 J/m² for this one", "Mg₂PN₃ ends, before relaxing and in one cell of its face, in Mg₂N₂, P₂N₂ at 1.6 Å, Mg₂N₂ at 3.1 Å", "Ni₂Si ends, before relaxing and in one cell of its face, in Ni, Si at 0.6 Å, Ni at 1.0 Å, Ni at 1.9 Å"], "other_endings": ["in the same DFT with Ni₂Si ending in Ni, Si at 0.4 Å, Ni at 1.0 Å, Ni at 1.6 Å, which ranks 0.37 J/m² behind: electron barrier 3.35 eV, hole barrier 1.80 eV, dipole +1.96 eV and work of separation 1.62 J/m², with a bare work function of 4.60 eV for Ni₂Si and Si–N nearest across (its joined cell's furthest atom, of Ni, moved 2.15 Å; less sure, for a rearranged joined cell)", "in the same DFT with Ni₂Si ending in Si, Ni at 0.4 Å, Ni at 1.2 Å, Si at 1.6 Å, which ranks 0.68 J/m² behind: electron barrier 2.79 eV, hole barrier 2.36 eV, dipole +2.97 eV and work of separation 1.39 J/m², with a bare work function of 5.05 eV for Ni₂Si and Si–N nearest across (its joined cell's furthest atom, of Ni, moved 0.48 Å)"], "bonding": "shortest distance across 1.86 Å (Ni–N, the film's atom first); contacts within 1.17 times their covalent radii and 0.7 Å of both atoms' shortest: Ni–N 5.7 per nm² at 1.86–2.01 Å, Si–N 1.9 per nm² at 1.88 Å, Ni–Mg 11.4 per nm² at 2.51–3.10 Å, Si–Mg 3.8 per nm² at 2.73–2.82 Å", "structure": {"cell_A": [[4.687, 0.0, 0.0], [0.0, 11.274, 0.0], [0.0, 0.0, 46.08]], "symbols": "Mg Mg N N P P N N N N Mg Mg Mg Mg N N P P N N N N Mg Mg Mg Mg N N P P N N N N Mg Mg Mg Mg N N P P N N N N Mg Mg Mg Mg N N P P N N N N Mg Mg Mg Mg N N P P N N N N Mg Mg Mg Mg N N P P N N N N Mg Mg Mg Mg N N P P N N N N Mg Mg Ni Si Ni Ni Si Ni Ni Si Ni Ni Si Ni Ni Si Ni Ni Si Ni Ni Si Ni Ni Si Ni Ni Si Ni Ni Si Ni Ni Si Ni Ni Si Ni Ni Si Ni Ni Si Ni Ni Si Ni Ni Si Ni Ni Si Ni Ni Si Ni Ni Si Ni Ni Si Ni Ni Si Ni Ni Si Ni Ni Si Ni Ni Si Ni", "substrate_atoms": 96, "positions_from_the_learned_potential_A": [[2.38, 1.9, 6.74], [0.04, 3.74, 6.74], [4.47, 1.73, 6.85], [2.13, 3.91, 6.85], [2.45, 4.71, 8.22], [0.1, 0.93, 8.21], [4.11, 5.02, 8.24], [1.77, 0.61, 8.24], [2.11, 3.92, 9.6], [4.46, 1.71, 9.6], [4.68, 3.76, 9.83], [2.33, 1.88, 9.83], [2.34, 4.7, 11.5], [4.68, 0.94, 11.5], [4.45, 4.53, 11.73], [2.11, 1.11, 11.73], [2.44, 1.91, 13.09], [0.1, 3.73, 13.09], [4.11, 2.2, 13.09], [1.76, 3.44, 13.09], [2.11, 1.11, 14.45], [4.45, 4.53, 14.45], [4.68, 0.94, 14.68], [2.34, 4.7, 14.68], [2.34, 1.88, 16.35], [4.68, 3.75, 16.35], [4.45, 1.71, 16.58], [2.11, 3.93, 16.58], [2.44, 4.72, 17.94], [0.1, 0.91, 17.94], [4.11, 5.02, 17.94], [1.76, 0.62, 17.94], [2.11, 3.93, 19.3], [4.45, 1.71, 19.3], [0.01, 3.74, 19.48], [2.34, 1.9, 19.51], [2.35, 4.61, 21.23], [4.67, 1.04, 21.25], [4.48, 4.43, 21.36], [2.11, 1.21, 21.42], [2.45, 1.9, 22.85], [0.11, 3.74, 22.78], [4.11, 2.21, 22.92], [1.76, 3.45, 22.92], [2.07, 0.93, 24.08], [4.41, 4.77, 23.96], [0.04, 0.99, 24.54], [2.33, 4.83, 24.49], [2.38, 7.53, 6.74], [0.04, 9.38, 6.74], [4.47, 7.37, 6.85], [2.13, 9.55, 6.85], [2.45, 10.34, 8.22], [0.1, 6.57, 8.21], [4.11, 10.66, 8.24], [1.77, 6.25, 8.24], [2.11, 9.56, 9.6], [4.46, 7.35, 9.6], [4.68, 9.4, 9.83], [2.33, 7.51, 9.83], [2.34, 10.34, 11.5], [4.68, 6.57, 11.5], [4.45, 10.16, 11.73], [2.11, 6.75, 11.73], [2.44, 7.54, 13.09], [0.1, 9.37, 13.09], [4.11, 7.84, 13.09], [1.76, 9.08, 13.09], [2.11, 6.75, 14.45], [4.45, 10.16, 14.45], [4.68, 6.57, 14.68], [2.34, 10.34, 14.68], [2.34, 7.52, 16.35], [4.68, 9.39, 16.35], [4.45, 7.35, 16.58], [2.11, 9.56, 16.58], [2.44, 10.36, 17.94], [0.1, 6.55, 17.94], [4.11, 10.65, 17.94], [1.76, 6.26, 17.94], [2.11, 9.56, 19.3], [4.45, 7.35, 19.3], [4.67, 9.4, 19.53], [2.33, 7.5, 19.54], [2.33, 10.44, 21.17], [4.68, 6.49, 21.21], [4.41, 10.27, 21.42], [2.1, 6.66, 21.44], [2.44, 7.57, 22.73], [0.07, 9.37, 22.7], [4.1, 7.86, 22.69], [1.73, 9.09, 22.62], [2.1, 6.91, 24.17], [4.46, 10.12, 24.14], [0.04, 6.78, 24.46], [2.1, 10.16, 24.32], [0.26, 0.44, 39.34], [1.41, 2.32, 38.85], [3.67, 2.32, 38.4], [2.14, 0.44, 37.68], [4.35, 0.44, 37.18], [0.84, 2.32, 36.52], [3.18, 2.32, 35.95], [2.02, 0.44, 35.33], [4.46, 0.44, 34.88], [1.37, 2.31, 34.09], [3.82, 2.33, 33.66], [2.67, 0.45, 33.02], [0.33, 0.44, 32.42], [1.48, 2.33, 31.77], [3.71, 2.28, 31.36], [2.1, 0.43, 30.53], [4.35, 0.41, 30.02], [0.81, 2.31, 29.52], [3.16, 2.24, 28.93], [1.95, 0.44, 28.18], [4.43, 0.29, 27.52], [1.3, 2.46, 27.05], [3.69, 2.48, 26.71], [2.57, 0.72, 25.97], [0.26, 4.2, 39.34], [1.41, 6.08, 38.85], [3.67, 6.08, 38.4], [2.14, 4.2, 37.68], [4.35, 4.2, 37.18], [0.84, 6.08, 36.52], [3.18, 6.08, 35.95], [2.02, 4.2, 35.33], [4.46, 4.2, 34.88], [1.37, 6.07, 34.09], [3.82, 6.09, 33.66], [2.67, 4.2, 33.02], [0.33, 4.2, 32.42], [1.48, 6.09, 31.77], [3.71, 6.12, 31.38], [2.1, 4.21, 30.57], [4.34, 4.2, 30.27], [0.79, 6.11, 29.52], [3.13, 6.12, 29.02], [2.11, 4.19, 28.25], [4.52, 4.2, 28.07], [1.36, 5.97, 27.09], [3.71, 6.0, 26.86], [4.65, 4.27, 25.74], [0.26, 7.95, 39.34], [1.41, 9.83, 38.85], [3.67, 9.83, 38.4], [2.14, 7.95, 37.68], [4.35, 7.96, 37.18], [0.84, 9.83, 36.52], [3.18, 9.84, 35.95], [2.02, 7.95, 35.33], [4.46, 7.96, 34.88], [1.37, 9.83, 34.09], [3.82, 9.84, 33.66], [2.67, 7.96, 33.02], [0.33, 7.96, 32.42], [1.48, 9.84, 31.77], [3.73, 9.85, 31.34], [2.1, 7.98, 30.53], [4.35, 8.0, 30.06], [0.84, 9.84, 29.35], [3.17, 9.84, 28.93], [2.03, 7.96, 28.15], [4.47, 8.07, 27.6], [1.59, 9.83, 26.89], [4.11, 9.74, 25.95], [2.68, 7.78, 25.86]], "relaxed_positions_A": [[2.38, 1.9, 6.74], [0.04, 3.74, 6.74], [4.47, 1.73, 6.85], [2.13, 3.91, 6.85], [2.45, 4.71, 8.22], [0.1, 0.93, 8.21], [4.11, 5.02, 8.24], [1.77, 0.61, 8.24], [2.11, 3.92, 9.6], [4.46, 1.71, 9.6], [4.68, 3.76, 9.83], [2.33, 1.88, 9.83], [2.34, 4.7, 11.5], [4.68, 0.94, 11.5], [4.45, 4.53, 11.73], [2.11, 1.11, 11.73], [2.44, 1.91, 13.09], [0.1, 3.73, 13.09], [4.11, 2.2, 13.09], [1.76, 3.44, 13.09], [2.11, 1.11, 14.45], [4.45, 4.53, 14.45], [4.68, 0.94, 14.68], [2.34, 4.7, 14.68], [2.34, 1.88, 16.35], [4.68, 3.75, 16.35], [4.45, 1.71, 16.58], [2.11, 3.93, 16.58], [2.44, 4.72, 17.94], [0.1, 0.91, 17.94], [4.11, 5.02, 17.94], [1.76, 0.62, 17.94], [2.11, 3.93, 19.3], [4.45, 1.71, 19.3], [0.0, 3.74, 19.48], [2.34, 1.9, 19.51], [2.33, 4.62, 21.24], [4.66, 1.03, 21.25], [4.47, 4.43, 21.37], [2.11, 1.21, 21.43], [2.44, 1.9, 22.86], [0.1, 3.74, 22.79], [4.1, 2.21, 22.92], [1.75, 3.45, 22.93], [2.07, 0.93, 24.09], [4.39, 4.75, 23.99], [0.03, 0.99, 24.54], [2.32, 4.83, 24.49], [2.38, 7.53, 6.74], [0.04, 9.38, 6.74], [4.47, 7.37, 6.85], [2.13, 9.55, 6.85], [2.45, 10.34, 8.22], [0.1, 6.57, 8.21], [4.11, 10.66, 8.24], [1.77, 6.25, 8.24], [2.11, 9.56, 9.6], [4.46, 7.35, 9.6], [4.68, 9.4, 9.83], [2.33, 7.51, 9.83], [2.34, 10.34, 11.5], [4.68, 6.57, 11.5], [4.45, 10.16, 11.73], [2.11, 6.75, 11.73], [2.44, 7.54, 13.09], [0.1, 9.37, 13.09], [4.11, 7.84, 13.09], [1.76, 9.08, 13.09], [2.11, 6.75, 14.45], [4.45, 10.16, 14.45], [4.68, 6.57, 14.68], [2.34, 10.34, 14.68], [2.34, 7.52, 16.35], [4.68, 9.39, 16.35], [4.45, 7.35, 16.58], [2.11, 9.56, 16.58], [2.44, 10.36, 17.94], [0.1, 6.55, 17.94], [4.11, 10.65, 17.94], [1.76, 6.26, 17.94], [2.11, 9.56, 19.3], [4.45, 7.35, 19.3], [4.67, 9.4, 19.54], [2.32, 7.51, 19.54], [2.32, 10.44, 21.18], [4.67, 6.5, 21.2], [4.41, 10.26, 21.43], [2.1, 6.67, 21.44], [2.43, 7.57, 22.74], [0.07, 9.37, 22.72], [4.09, 7.86, 22.7], [1.72, 9.09, 22.64], [2.09, 6.9, 24.17], [4.43, 10.12, 24.15], [0.02, 6.77, 24.44], [2.12, 10.17, 24.33], [0.31, 0.44, 39.41], [1.46, 2.31, 38.92], [3.72, 2.31, 38.47], [2.19, 0.43, 37.75], [4.4, 0.44, 37.25], [0.89, 2.31, 36.59], [3.23, 2.32, 36.02], [2.07, 0.43, 35.4], [4.51, 0.44, 34.95], [1.42, 2.31, 34.16], [3.87, 2.33, 33.74], [2.72, 0.44, 33.09], [0.38, 0.44, 32.49], [1.53, 2.32, 31.84], [3.76, 2.27, 31.42], [2.13, 0.43, 30.58], [4.35, 0.41, 30.05], [0.85, 2.31, 29.59], [3.19, 2.23, 28.95], [1.96, 0.42, 28.22], [4.44, 0.3, 27.55], [1.33, 2.48, 27.12], [3.74, 2.46, 26.74], [2.55, 0.72, 26.01], [0.31, 4.19, 39.41], [1.46, 6.07, 38.92], [3.72, 6.07, 38.47], [2.19, 4.19, 37.75], [4.4, 4.19, 37.25], [0.89, 6.07, 36.59], [3.23, 6.07, 36.02], [2.07, 4.19, 35.4], [4.51, 4.2, 34.95], [1.42, 6.07, 34.16], [3.87, 6.08, 33.74], [2.72, 4.2, 33.09], [0.38, 4.2, 32.49], [1.53, 6.08, 31.84], [3.76, 6.13, 31.44], [2.13, 4.2, 30.65], [4.36, 4.2, 30.32], [0.83, 6.1, 29.6], [3.16, 6.14, 29.04], [2.11, 4.19, 28.36], [4.52, 4.19, 28.11], [1.38, 5.96, 27.16], [3.74, 6.0, 26.88], [4.65, 4.26, 25.76], [0.31, 7.95, 39.41], [1.46, 9.83, 38.92], [3.72, 9.83, 38.47], [2.19, 7.95, 37.75], [4.4, 7.95, 37.25], [0.89, 9.83, 36.59], [3.23, 9.83, 36.02], [2.07, 7.95, 35.4], [4.51, 7.96, 34.95], [1.42, 9.83, 34.16], [3.87, 9.84, 33.74], [2.72, 7.96, 33.09], [0.38, 7.96, 32.49], [1.53, 9.84, 31.84], [3.77, 9.85, 31.39], [2.12, 7.98, 30.59], [4.35, 8.0, 30.09], [0.87, 9.84, 29.44], [3.21, 9.84, 28.94], [2.02, 7.97, 28.2], [4.47, 8.07, 27.63], [1.6, 9.83, 26.92], [4.13, 9.74, 25.97], [2.65, 7.76, 25.89]], "largest_force_eV_per_A": 0.039}, "notes_on_the_results": {"warnings": ["The joined cell has rearranged, moving an atom of Ni in Ni₂Si by 1.9 Å, and another search could end elsewhere."]}, "run_times": ["structure search with the learned potential PET-MAD and D3 (168 atoms): 383 s on 16 vCPUs (Intel Xeon).", "r²SCAN+rVV10 potentials and edges of a bulk crystal in our DFT code (12 atoms): 14 s on 16 vCPUs (Intel Xeon).", "HSE06 band edges of a bulk crystal in our DFT code (12 atoms): 14 s on 16 vCPUs (AMD EPYC).", "r²SCAN+rVV10 relaxation of a slab in our DFT code, 7 runs (72 to 168 atoms): 78 to 661 s each on 16 vCPUs (AMD EPYC, Intel Xeon).", "r²SCAN+rVV10 single point of a slab in our DFT code, 7 runs (72 to 168 atoms): 84 to 670 s each on 16 vCPUs (AMD EPYC, Intel Xeon)."]}